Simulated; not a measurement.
{"formula": "ScSnF7", "space_group": "P2_1/c", "property": "Bader charges", "method": {"name": "r²SCAN, with Bader's analysis of the density", "program": "our DFT code", "known_error": "In our tests on over 100 crystals, our DFT code's and VASP's mean charges of an element differed by 0.01 e in the median, and by about 0.3 e at most, in perchlorates, where our DFT code's match a calculation with all the electrons."}, "notes": ["A Bader charge is not an oxidation state: in a salt it's usually smaller, and in an alloy it also counts how the atoms share the space.", "Our own script averages the atoms' charges, and gives any maximum of the density on a bond between two like atoms of a non-metal or metalloid to those atoms.", "The values leave out spin–orbit coupling.", "The remaining notes are on the crystal's structure and ground state.", "The gap of a halide in r²SCAN is typically 25 to 35% too narrow, by our tests."], "structure": {"cell": {"a": 8.481, "b": 5.375, "c": 11.512, "beta": 116.64}, "sites": [["Sc", "4e", 0.1828, 0.2412, 0.266], ["Sn", "4e", 0.2701, 0.7391, 0.0436], ["F", "4e", 0.0129, 0.7471, 0.9451], ["F", "4e", 0.0255, 0.5753, 0.7352], ["F", "4e", 0.254, 0.5302, 0.1801], ["F", "4e", 0.2731, 0.0211, 0.1539], ["F", "4e", 0.2647, 0.0735, 0.4502], ["F", "4e", 0.2942, 0.546, 0.4152], ["F", "4e", 0.4732, 0.2148, 0.3615]], "relaxed_in": "r²SCAN", "starting_structure": "a guess, made by putting other elements into another crystal's structure, and relaxing or resizing it with learned potentials"}, "values": {"mean_charges_e": {"Sc": 2.32, "Sn": 2.89, "F": -0.74}, "mean_basin_volumes_Å3": {"Sc": 8.1, "Sn": 9.2, "F": 13.9}}, "ground_state": {"method": "r²SCAN", "program": "our DFT code", "energy_above_hull_meV_per_atom": 0, "magnetic_order": "none"}, "notes_on_the_results": {"notes": ["The basins leave out 2% of the cell, where the density is under 0.001 electrons per bohr³."]}, "run_times": {"this_property": ["Our DFT code, r²SCAN single point with Bader charges (36 atoms, 96 k-points): 26 s on 16 vCPUs (AMD EPYC)."]}}